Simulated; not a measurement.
{"step": "Ir(MeCp)* → Ir(cyclo[C(CH2)CHCHCHCH])* + H*", "abbreviations": {"MeCp": "methylcyclopentadienyl, C6H7"}, "face": "Ir(111)", "method": "r²SCAN+rVV10 single points in two plane-wave PAW programs, our DFT code and VASP 6.6.1 (at 600 eV, mostly on its GW or hard potentials, with real-space projectors and from a rough start in RPBE), on a saddle and the minima on its two sides, as rev-vdW-DF2 made them from a learned potential's path. They share the slab of 96 atoms, the k-mesh and the smearing. Both values are without spin, so that they can be compared. rev-vdW-DF2 found no moment at the saddle, though r²SCAN may have a lower, magnetic state. The minima needn't be the lowest states of the reactants and products, and a star marks what is adsorbed. This tests the programs, and says nothing of the functional's own error.", "bonded": {"before": "Ir to 3 Ir", "top": "Ir to 3 Ir; H to 1 Ir", "after": "Ir to 3 Ir; H to 1 Ir"}, "top_above_the_minimum_before_it_eV": {"our DFT code": 1.023, "VASP": 1.02, "difference": "0.003 eV, 0.3% of their mean size"}, "top_above_the_minimum_after_it_eV": {"our DFT code": 0.066, "VASP": 0.065, "difference": "0.001 eV, of values near zero"}, "run_times": ["r²SCAN+rVV10 single point on a slab in our DFT code, with a search for lower electronic states, 3 runs (110 atoms): 243 to 509 s each on 16 vCPUs (AMD EPYC)."]}